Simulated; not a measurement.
{"formula": "Ti3TaIn2", "space_group": "P-3m1", "property": "magnetic ground state among collinear orders", "method": {"name": "r²SCAN", "program": "dft", "known_error": "On metals with no moment on V to Ni or in an f shell in our tests, it told rightly whether a magnet has a net moment or is an antiferromagnet in 4 of 7, gave moments to 7 of 18 that have no magnetic order, and made weak magnets' moments several times too large. Its competing phases and elements may have used any of our builds. Put on one zero, their energies agreed within 0.13 meV per atom in nine of ten, but about one magnetic run in fifty ended in another state."}, "notes": ["The moments are spins alone, and a site's is that within a sphere whose radius is about 0.4 of its atom's shortest bond.", "A label such as Ti1 counts that element's sites, in the structure's order.", "The values with spin–orbit coupling rest on a further run, with no atom moved and the spins started along c. All the others leave it out."], "caution": "Some of these results are doubtful; see the notes after them.", "values": {"magnetic_order": "antiferromagnetic", "kind_of_order_is_decided_in_this_method": false, "net_moment_μB_per_formula_unit": 0.0, "site_moments_μB": {"Ti1": [0.12, -0.12], "Ti2": [0.37, -0.37]}, "with_spin_orbit": {"sizes_of_spin_moments_μB": {"Ti": {"from": 0.12, "to": 0.36}}}, "without_it_on_the_same_k_points": {"sizes_of_spin_moments_μB": {"Ti": {"from": 0.12, "to": 0.37}}}, "list_of_orders": [{"order": "the ground state's order (spins opposed in all of the Ti2–Ti2 pairs at 3.37 Å and none at 4.64 Å)", "energy_meV_per_magnetic_atom": -1.7}, {"order": "spins opposed in all of the Ti2–Ti2 pairs at 3.37 Å and all at 4.64 Å", "energy_meV_per_magnetic_atom": -1.3}, {"order": "no moments", "energy_meV_per_magnetic_atom": 0}]}, "structure": {"cell": {"a": 4.678, "c": 5.794}, "sites": [["Ti", "1a", 0, 0, 0], ["Ti", "2d", "1/3", "2/3", 0.3257], ["Ta", "1b", 0, 0, 0.5], ["In", "2d", "1/3", "2/3", 0.8069]], "relaxed_in": "r²SCAN", "starting_structure": "a guess, made by putting other elements into a known structure and scaling its cell"}, "ground_state": {"method": "r²SCAN", "program": "dft", "energy_above_hull_meV_per_atom": 19}, "notes_on_the_results": {"notes": ["By their coarse meshes of k-points, the list's energies can be several meV off.", "The magnetic order is undecided, since the lowest states are too close to rank with confidence. The values are for one of them. Spins are opposed in all of the Ti2–Ti2 pairs at 3.37 Å and in none at 4.64 Å. The spins form (001) layers 2.0 to 3.8 Å apart, two up and two down. Only some starts reach its moments, and DFT often gives such a metal moments that the real one lacks, so this one's may not be real.", "This is the lowest state found from 11 collinear starts. The list's distances and energies, per magnetic atom, are from rougher runs with fewer k-points, on the structure relaxed from parallel spins. With the two compared states relaxed and with the full k-points, this state lies 1.8 meV per magnetic atom below the state without moments. The atoms that count as magnetic here are 2/3 of the Ti."]}}